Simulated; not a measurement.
{"formula": "K3Rh2O6", "space_group": "R-3", "property": "plasma frequency and Fermi velocity", "method": {"name": "r²SCAN", "program": "The DFT code and BoltzTraP2 26.3.1", "known_error": "In our tests on 28 metals, its plasma frequencies missed the measured ones by 13% in the median and were mostly too high, most of all in the magnets Fe and FeSn, at 1.7 and 2.6 times the measured."}, "notes": ["BoltzTraP2 interpolated the bands from 16406 irreducible k-points. The sums over the Fermi surface are at 300 K, without spin–orbit coupling. The plasma frequency is Drude's, unscreened. All electrons are taken to have one mean free path λ, which isn't calculated. Correlations that make electrons heavier are left out.", "These are the figures of the magnetic order that is given, and can change much with that order.", "The remaining notes are on the crystal's structure and ground state.", "Without a U, r²SCAN can turn an insulating oxide or halide with moments into a metal.", "r²SCAN can give a metal moments that are too large, or that the real one lacks, and can choose the wrong order."], "caution": "Some of these results are doubtful; see the notes after them.", "structure": {"cell": {"a": 10.804, "c": 10.453}, "sites": [["K", "18f", 0.0263, 0.398, 0.3397], ["Rh", "3a", 0, 0, 0], ["Rh", "3b", 0, 0, 0.5], ["Rh", "6c", 0, 0, 0.2495], ["O", "18f", 0.0215, 0.148, 0.3757], ["O", "18f", 0.0305, 0.1512, 0.8754]], "relaxed_in": "r²SCAN", "starting_structure": "a guess, made by putting other elements into another crystal's structure, and relaxing or resizing it with learned potentials"}, "values": {"plasma_frequency_eV": 0.92, "rms_fermi_velocity_1e5_m_per_s": 2.33, "resistivity_times_mean_free_path_1e-16_ohm_m2": 149, "lowest_plasma_frequency_eV": 0.1, "highest_plasma_frequency_eV": 1.59, "resistivity_times_mean_free_path_along_best_axis_1e-16_ohm_m2": 50.5, "resistivity_times_mean_free_path_along_worst_axis_1e-16_ohm_m2": null, "spin_polarisation_of_current_percent": -100}, "ground_state": {"method": "r²SCAN", "program": "dft", "energy_above_hull_meV_per_atom": 0, "magnetic_order": "ferromagnetic", "kind_of_order_is_decided_in_this_method": false}, "notes_on_the_results": {"notes": ["The plasma frequency is 0.10 eV in the ab plane and 1.59 along c, with a root mean square of 0.92.", "The resistivity times λ is 7100 × 10⁻¹⁶ Ω m² in the ab plane and 50.5 along c, with a harmonic mean of 149. A product of over 999 isn't given as a value, since it is only rough, and the k-mesh's noise can make it far too low.", "The mean plasma frequency is 0.01 eV for the majority spin and 0.92 eV for the minority spin, which add in squares. In these sums the two spins have 0.00 and 0.10 states per eV and atom. With one relaxation time, the current's spin polarisation is 100%, in favour of the minority spin.", "A plasma frequency under 0.2 eV may be mostly the k-mesh's noise.", "Its free electrons move almost only along one direction. Such a metal often opens a gap by a Peierls distortion, which needs a larger cell or less symmetry than the relaxation allows.", "In this method it has few carriers, whose number rests on a slight overlap of the bands, so these figures are only rough.", "The remaining notes are on the crystal's structure and ground state.", "The magnetic order is undecided, since an order that lay near or below parallel spins in rougher runs has no final run on this structure.", "A distortion to a lower symmetry shifts atoms by up to 0.03 Å, which is averaged out in the structure that is given.", "The ground state leaves out spin–orbit coupling, which is strong on Rh, and can change or remove the moments, and with them the order and any gap."]}, "run_times": {"this_property": ["r²SCAN single point with band energies, 64 runs (22 atoms, 275 k-points, spin-polarised): from 59 s (bands at 46 k-points) to 7.3 min (bands at 498 k-points) on 16 vCPUs, summing to 4.9 h.", "BoltzTraP2, band interpolation and Boltzmann transport, 5 runs (22 atoms, 10 bands): from 3 s (46 irreducible k-points) to 33 s (2,446 irreducible k-points) on 4 vCPUs, summing to 48 s.", "BoltzTraP2, band interpolation and Boltzmann transport, 2 runs (22 atoms, 10 bands): 3.0 min (7,346 irreducible k-points) and 18 min (16,406 irreducible k-points) on 32 vCPUs.", "Together these used 90 vCPU-hours."]}}